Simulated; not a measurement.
{"series": "Selective deposition: Ru(tmm)(CO)₃ [tricarbonyl(trimethylenemethane)ruthenium] on a layer of HexSH [hexanethiol] on each surface", "what_changes": "the surface", "about": "These values are gathered from the members' own records, and the series may have further members that aren't given here. A pair of members is compared in the methods that have both. The methods disagree on it if two put it in opposite orders, each by more than any stated margin, and it's otherwise too close to tell if one is within that margin. Signs are counted likewise. A percentage is null where the mean size is within the margin. Agreement between methods doesn't show that they're right.", "quantities": [{"quantity": "the whole precursor's adsorption energy on the full layer, in eV", "methods_and_checks": ["Plane-wave PAW DFT on slabs in the DFT code. Learned potentials proposed the structures, r²SCAN+rVV10 converged them, and any other method is a single point on those. Energies have no zero-point terms. Each member has the fastest of its searched reactions, by transition-state theory at 250 °C and 10 Pa, so the sort can change along the series. A product can fall back until its by-product leaves, or until a further step uses it up, which is assumed to take a second. An H atom that splits off an arriving molecule on a metal is assumed not to return. The layer is one packing in a small periodic cell, on an ideal slab, and a missing molecule repeats in every cell. A real layer has a range of gaps, and boundaries and dirt, and can spread aside to make room. A co-reactant can also change it, as by hydrolysing a silane's remaining ligands. So these numbers don't say whether a real film grows. No barrier in a layer has been checked against a measurement. Forty cases on layers were searched again, from another seed and with twice the effort. In r²SCAN+rVV10, 76 bound states moved by 0.06 eV on average (5% of the binding), and three were lower by 0.2 to 0.9 eV. 126 reactions' tops moved by 0.15 eV (13% of their mean distance from the gas's level): 12 were lower by 0.2 to 1.3 eV, and 14 higher by 0.2 to 1.0. So the fastest rate at 250 °C moved over a hundredfold on 17 of 75 faces. Both searches share their potentials and their rules for sites, and can miss the same path. These are calculated steps on ideal slabs, and no forecast of whether or where a film grows, even where the methods agree. A rule that we built on such steps called 22 of 50 published cases of selective deposition rightly (44%), where always saying “no selectivity” gets 25."], "members": [{"member": "bare Ru(0001)", "r²SCAN+rVV10": -0.32, "rev-vdW-DF2": -0.25, "optB88-vdW": -0.41}]}, {"quantity": "the energy of the fastest reaction's top on the full layer, from the reactants, in eV", "methods_and_checks": ["Plane-wave PAW DFT on slabs in the DFT code. Learned potentials proposed the structures, r²SCAN+rVV10 converged them, and any other method is a single point on those. Energies have no zero-point terms. Each member has the fastest of its searched reactions, by transition-state theory at 250 °C and 10 Pa, so the sort can change along the series. A product can fall back until its by-product leaves, or until a further step uses it up, which is assumed to take a second. An H atom that splits off an arriving molecule on a metal is assumed not to return. The layer is one packing in a small periodic cell, on an ideal slab, and a missing molecule repeats in every cell. A real layer has a range of gaps, and boundaries and dirt, and can spread aside to make room. A co-reactant can also change it, as by hydrolysing a silane's remaining ligands. So these numbers don't say whether a real film grows. No barrier in a layer has been checked against a measurement. Forty cases on layers were searched again, from another seed and with twice the effort. In r²SCAN+rVV10, 76 bound states moved by 0.06 eV on average (5% of the binding), and three were lower by 0.2 to 0.9 eV. 126 reactions' tops moved by 0.15 eV (13% of their mean distance from the gas's level): 12 were lower by 0.2 to 1.3 eV, and 14 higher by 0.2 to 1.0. So the fastest rate at 250 °C moved over a hundredfold on 17 of 75 faces. Both searches share their potentials and their rules for sites, and can miss the same path. These are calculated steps on ideal slabs, and no forecast of whether or where a film grows, even where the methods agree. A rule that we built on such steps called 22 of 50 published cases of selective deposition rightly (44%), where always saying “no selectivity” gets 25."], "members": [{"member": "bare Ru(0001)", "note": "Ru(tmm)(CO)₃ → Ru(tmm)(CO)₂* + CO*. Somewhere on its path inhibitors have moved across the face, with no barrier calculated for that.", "r²SCAN+rVV10": 1.82, "rev-vdW-DF2": 2.45, "optB88-vdW": 2.54}]}, {"quantity": "the whole precursor's adsorption energy on the layer with one molecule missing, in eV", "methods_and_checks": ["Plane-wave PAW DFT on slabs in the DFT code. Learned potentials proposed the structures, r²SCAN+rVV10 converged them, and any other method is a single point on those. Energies have no zero-point terms. Each member has the fastest of its searched reactions, by transition-state theory at 250 °C and 10 Pa, so the sort can change along the series. A product can fall back until its by-product leaves, or until a further step uses it up, which is assumed to take a second. An H atom that splits off an arriving molecule on a metal is assumed not to return. The layer is one packing in a small periodic cell, on an ideal slab, and a missing molecule repeats in every cell. A real layer has a range of gaps, and boundaries and dirt, and can spread aside to make room. A co-reactant can also change it, as by hydrolysing a silane's remaining ligands. So these numbers don't say whether a real film grows. No barrier in a layer has been checked against a measurement. Forty cases on layers were searched again, from another seed and with twice the effort. In r²SCAN+rVV10, 76 bound states moved by 0.06 eV on average (5% of the binding), and three were lower by 0.2 to 0.9 eV. 126 reactions' tops moved by 0.15 eV (13% of their mean distance from the gas's level): 12 were lower by 0.2 to 1.3 eV, and 14 higher by 0.2 to 1.0. So the fastest rate at 250 °C moved over a hundredfold on 17 of 75 faces. Both searches share their potentials and their rules for sites, and can miss the same path. These are calculated steps on ideal slabs, and no forecast of whether or where a film grows, even where the methods agree. A rule that we built on such steps called 22 of 50 published cases of selective deposition rightly (44%), where always saying “no selectivity” gets 25."], "members": [{"member": "bare Ru(0001)", "r²SCAN+rVV10": -0.59, "rev-vdW-DF2": -0.5, "optB88-vdW": -0.79}]}, {"quantity": "the energy of the fastest reaction's top on the layer with one molecule missing, from the reactants, in eV", "methods_and_checks": ["Plane-wave PAW DFT on slabs in the DFT code. Learned potentials proposed the structures, r²SCAN+rVV10 converged them, and any other method is a single point on those. Energies have no zero-point terms. Each member has the fastest of its searched reactions, by transition-state theory at 250 °C and 10 Pa, so the sort can change along the series. A product can fall back until its by-product leaves, or until a further step uses it up, which is assumed to take a second. An H atom that splits off an arriving molecule on a metal is assumed not to return. The layer is one packing in a small periodic cell, on an ideal slab, and a missing molecule repeats in every cell. A real layer has a range of gaps, and boundaries and dirt, and can spread aside to make room. A co-reactant can also change it, as by hydrolysing a silane's remaining ligands. So these numbers don't say whether a real film grows. No barrier in a layer has been checked against a measurement. Forty cases on layers were searched again, from another seed and with twice the effort. In r²SCAN+rVV10, 76 bound states moved by 0.06 eV on average (5% of the binding), and three were lower by 0.2 to 0.9 eV. 126 reactions' tops moved by 0.15 eV (13% of their mean distance from the gas's level): 12 were lower by 0.2 to 1.3 eV, and 14 higher by 0.2 to 1.0. So the fastest rate at 250 °C moved over a hundredfold on 17 of 75 faces. Both searches share their potentials and their rules for sites, and can miss the same path. These are calculated steps on ideal slabs, and no forecast of whether or where a film grows, even where the methods agree. A rule that we built on such steps called 22 of 50 published cases of selective deposition rightly (44%), where always saying “no selectivity” gets 25."], "members": [{"member": "bare Ru(0001)", "note": "Ru(tmm)(CO)₃ → Ru(tmm)(CO)₂* + CO*. Its top is a constrained structure, and no saddle. Somewhere on its path inhibitors have moved across the face, with no barrier calculated for that.", "r²SCAN+rVV10": 0.46, "rev-vdW-DF2": 0.95, "optB88-vdW": 0.64}]}]}